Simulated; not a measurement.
{"formula": "Bi2AuF12", "space_group": "P-1", "property": "magnetic ground state among collinear orders", "method": {"name": "r²SCAN+rVV10", "program": "dft", "known_error": "On insulators without a U in our tests, it told rightly whether a magnet has a net moment or is an antiferromagnet in 124 of 135, missed measured ordered moments by 0.4 μB on average, and gave an order to 9 of 22 that really have none. Its competing phases and elements may have used any of our builds. Put on one zero, their energies agreed within 0.13 meV per atom in nine of ten, but about one magnetic run in fifty ended in another state."}, "notes": ["The moments are spins alone, and a site's is that within a sphere whose radius is about 0.4 of its atom's shortest bond.", "A label such as F1 counts that element's sites, in the structure's order.", "The values with spin–orbit coupling rest on a further run, with no atom moved and the spins started along c. All the others leave it out.", "Without a U, the gap in r²SCAN+rVV10 of a compound with moments on an open d shell can be several times too narrow.", "With spin–orbit coupling a gap in r²SCAN+rVV10 is usually too narrow, so it needn't be nearer the real one than the gap without."], "caution": "Some of these results are doubtful; see the notes after them.", "structure": {"cell": {"a": 5.03, "b": 5.35, "c": 8.632, "alpha": 79.04, "beta": 90.68, "gamma": 72.26}, "sites": [["Bi", "2i", 0.2401, 0.5388, 0.7165], ["Au", "1a", 0, 0, 0], ["F", "2i", 0.1764, 0.3076, 0.933], ["F", "2i", 0.1412, 0.2727, 0.6159], ["F", "2i", 0.1502, 0.2304, 0.2805], ["F", "2i", 0.3148, 0.7701, 0.875], ["F", "2i", 0.3471, 0.7597, 0.5339], ["F", "2i", 0.3637, 0.6853, 0.2197]], "relaxed_in": "r²SCAN+rVV10", "starting_structure": "a guess, made by putting other elements into another crystal's structure, and relaxing or resizing it with learned potentials"}, "values": {"magnetic_order": "antiferromagnetic", "kind_of_order_is_decided_in_this_method": true, "net_moment_μB_per_formula_unit": 0.0, "site_moments_μB": {"Au": [0.57, -0.57], "F1": [0.06, -0.06], "F4": [0.07, -0.07]}, "with_spin_orbit": {"sizes_of_spin_moments_μB": {"Au": 0.54}}, "without_it_on_the_same_k_points": {"sizes_of_spin_moments_μB": {"Au": 0.57}}, "list_of_orders": [{"order": "the ground state's order (spins opposed in all of the Au–Au pairs at 5.03 Å, all at 5.34 Å and none at 8.62 Å)", "energy_meV_per_magnetic_atom": -5.7}, {"order": "spins opposed in all of the Au–Au pairs at 5.03 Å, all at 5.34 Å and all at 8.62 Å", "energy_meV_per_magnetic_atom": -5.7}, {"order": "spins opposed in none of the Au–Au pairs at 5.03 Å, all at 5.34 Å and none at 8.62 Å", "energy_meV_per_magnetic_atom": -5.7}, {"order": "spins opposed in none of the Au–Au pairs at 5.03 Å, all at 5.34 Å and all at 8.62 Å", "energy_meV_per_magnetic_atom": -5.7}, {"order": "parallel spins", "energy_meV_per_magnetic_atom": 0}]}, "ground_state": {"method": "r²SCAN+rVV10", "program": "dft", "energy_above_hull_meV_per_atom": 78}, "notes_on_the_results": {"notes": ["By their coarse meshes of k-points, the list's energies can be several meV off.", "Spins are opposed in all of the Au–Au pairs at 5.03 Å and in all at 5.35 Å. The spins form alternating (110) layers, 4.2 Å apart.", "This is the lowest state found from 13 collinear starts. The list's distances and energies, per Au, are from rougher runs with fewer k-points, on the structure relaxed from parallel spins. With the two compared states relaxed and with the full k-points, this state lies 6.2 meV per Au below parallel spins. The list leaves out further states, from 0.0 up.", "The ground state's band edges weren't searched for again with spin–orbit coupling, so its gap with that may be too wide."]}}